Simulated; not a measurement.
{"formula": "V13Mo2", "space_group": "P-1", "property": "Bader charges", "method": {"name": "r²SCAN, with Bader's analysis of the density", "program": "our DFT code", "known_error": "In our tests on over 100 crystals, our DFT code's and VASP's mean charges of an element differed by 0.01 e in the median, and by about 0.3 e at most, in perchlorates, where our DFT code's match a calculation with all the electrons."}, "notes": ["Sites are numbered by element in the order of the structure's list, and are given only where an element's atoms differ by 0.05 e or more.", "A Bader charge is not an oxidation state: in a salt it's usually smaller, and in an alloy it also counts how the atoms share the space.", "Our own script averages the atoms' charges, and gives any maximum of the density on a bond between two like atoms of a non-metal or metalloid to those atoms.", "Electrons between the atoms, as in an electride, count as an atom's unless the density has a maximum there.", "The remaining notes are on the crystal's structure and ground state.", "r²SCAN can give a metal moments that are too large, or that the real one lacks, and can choose the wrong order."], "caution": "The crystal's structure or ground state is in some doubt; see the notes after the results.", "structure": {"cell": {"a": 4.984, "b": 6.786, "c": 6.78, "alpha": 65.67, "beta": 81.35, "gamma": 81.68}, "sites": [["V", "1a", 0, 0, 0], ["V", "2i", 0.0674, 0.7367, 0.3999], ["V", "2i", 0.2025, 0.1993, 0.2003], ["V", "2i", 0.2668, 0.941, 0.5988], ["V", "2i", 0.3262, 0.6673, 0.9963], ["V", "2i", 0.4083, 0.3975, 0.397], ["V", "2i", 0.4723, 0.1347, 0.8016], ["Mo", "2i", 0.1344, 0.4656, 0.7951]], "relaxed_in": "r²SCAN", "starting_structure": "a guess, made by putting other elements into another crystal's structure, and relaxing or resizing it with learned potentials"}, "values": {"mean_charges_e": {"V": 0.17, "Mo": -1.07}, "charges_of_unlike_sites_e": {"V1": 0.15, "V2": 0.19, "V3": 0.2, "V4": 0.04, "V5": 0.23, "V6": 0.24, "V7": 0.09}, "mean_basin_volumes_Å3": {"V": 12.9, "Mo": 19.2}}, "ground_state": {"method": "r²SCAN", "program": "our DFT code", "energy_above_hull_meV_per_atom": 5, "magnetic_order": "ferrimagnetic", "kind_of_order_is_decided_in_this_method": false}, "notes_on_the_results": {"notes": ["The remaining notes are on the crystal's structure and ground state.", "The magnetic order is undecided, since the lowest states are too close to rank with confidence."]}, "run_times": {"this_property": ["Our DFT code, r²SCAN single point with Bader charges (15 atoms, 448 k-points, spin-polarised): 5.4 min on 16 vCPUs (Intel Xeon)."]}}